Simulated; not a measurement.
{"property": "nucleation of a metal on a surface: a small cluster, flat against heaped", "metal": "Mn", "atoms": 5, "substrate": "monolayer MoS₂", "series": ["Mn clusters on monolayer MoS₂, by the number of atoms", "Clusters of 5 atoms on monolayer MoS₂, by the metal", "Clusters of 5 Mn atoms, by the substrate"], "slab": "It's one free-standing layer. Its cell has 48 atoms.", "method": "Plane-wave PAW DFT in our DFT code, with a dipole correction, a 2×2 k-mesh and 0.03 eV of Gaussian smearing, from which the energies are extrapolated to none. r²SCAN+rVV10 (cutoff 510 eV) chose the structures. PBEsol (420 eV) and rev-vdW-DF2 (420 eV) relaxed those again wherever they give a value, with no wider search. Each of these has its own lattice constant. In our DFT code each final energy had a search for lower electronic states with collinear spins, which doesn't try every magnetic order. There is no spin–orbit, zero-point or thermal term, and no vibrations were calculated. The free atom is in each method's lowest state, which needn't be the real atom's.", "search": "The learned potentials PET-MAD-S v1.6.0 and PET-OMat-S v1.0.0 (with D3) and a third one relaxed 470 random, grown and altered starts, and any that split or came within 4.3 Å of its periodic image was dropped. r²SCAN+rVV10 at 450 eV on a 1×1 k-mesh shifted off Γ began to relax 21 of their low structures, and went on with 8, of which 2 had the full settings. A potential also chose some of the relaxations' steps, but every structure here ends on DFT's own forces (at most 0.06 eV/Å, or 0.08 in the other relaxed methods). In PBEsol and rev-vdW-DF2 the lone adatom is a lower one, at another site or spin than the one that is printed, from a separate search for its diffusion in the same cell. The clusters had no such search, so that is left out of the agreement on the binding's sign.", "definitions": "A cluster is heaped if an atom sits on top of others, or stands over 1.2 Å above one and clearly further from the slab, so an upright one counts. Any other is called flat, and can be tilted, puckered or even three-dimensional. Either may be a saddle. One under which a bond of the slab has parted counts apart, as reacted. Reactions, alloying and defects weren't searched for. But for their difference, the energies are of the lower of flat and heaped, and a positive binding is a gain.", "known_errors": "This method missed our own marks against measurements. In r²SCAN+rVV10, dimers' binding on metals had a median error of 47% (0.09 eV; always guessing the measured median gives 34%), too strong in 6 of 14, with the right sign in 10 of 11 changes over 0.1 eV. Lone atoms' binding, nearly all on metals, had a median error of 26% (0.53 eV; always guessing the measured median gives 15%), too strong in 21 of 26, with the right sign in 48 of 62 changes over 0.1 eV. Whether the flat cluster of six is the lower gave the observed wetting in 50 of 59 pairs, and wrongly said 'wets' in 9 and 'does not wet' in 0, while guessing that metals alone are wetted gets 50. No nitride, silica or passivated face was among these. A search of twice the effort from another seed, on 25 random pairs of this sort, ended over 0.1 eV lower for 8 of 129 structures and as much higher for 1 (by at most 1.2 eV, or 11% of that one's binding against free atoms). It found 6 forms that the first hadn't, and missed 3. With a denser mesh (and a metal one layer thicker) or a wider sheet, the binding per atom of 12 clusters of four against free atoms moved by at most 0.09 eV (2%). Heaped less flat moved by at most 0.11 eV (10% of its mean size), but for one case whose new search missed the lowest heap, by 2.0 eV.", "doubts": ["Some of these results are doubtful; see the notes after them."], "energies_eV": {"heaped less flat, for the whole cluster (positive if flat is lower)": {"r²SCAN+rVV10": -0.43, "PBEsol": -0.92, "rev-vdW-DF2": -0.91}, "binding per atom, against lone adatoms": {"r²SCAN+rVV10": 0.81, "PBEsol": 0.93, "rev-vdW-DF2": 0.93}, "binding of the last atom, against a lone adatom": {"r²SCAN+rVV10": 1.15, "PBEsol": 1.42, "rev-vdW-DF2": 1.14}, "binding per atom, against free atoms": {"r²SCAN+rVV10": 1.86, "PBEsol": 2.59, "rev-vdW-DF2": 2.08}, "binding against two clusters, of 3 and 2 atoms": {"r²SCAN+rVV10": 1.55, "PBEsol": 1.59, "rev-vdW-DF2": 1.94}}, "agreement_on_the_sign": {"heaped less flat, for the whole cluster (positive if flat is lower)": "all 3 methods agree"}, "structures_in_r²SCAN+rVV10": {"surface_cell_ang": [[12.69, 0.0], [6.34, 10.99]], "flat": {"shape": "planar", "raised_atoms": 0, "distances_between_neighbours_ang": [2.62, 2.68, 2.77, 2.78, 2.84, 2.98, 3.05], "each_atom's_nearest_in_the_slab_ang": ["S 2.34, S 2.40, S 2.42", "S 2.48", "S 2.35, S 2.41, S 2.45", "S 2.47, S 2.54", "S 2.35, S 2.45, S 2.65"], "heights_over_the_clean_slab's_highest_atom_but_H_ang": [1.59, 2.36, 1.57, 1.9, 1.66], "largest_move_of_a_slab_atom_but_H_ang": 0.22, "bader_charge_e": 2.69, "atoms'_Hirshfeld_moments_muB": [4.2, -4.6, -4.2, 4.7, 4.5], "moment_of_the_cell_muB": 5.0, "highest_filled_and_lowest_empty_level_on_the_mesh_from_the_vacuum_eV": [-4.14, -3.89], "binding_within_the_cluster_lifted_off_and_frozen_eV": 4.46, "binding_of_that_frozen_cluster_to_the_slab_eV": 4.41, "distance_to_its_periodic_image_ang": 7.4, "atoms_from_its_middle_ang": ["Mn 1.97 -0.48 -0.23", "Mn -0.52 -0.42 0.55", "Mn 0.42 2.14 -0.25", "Mn -2.21 1.73 0.08", "Mn 0.33 -2.97 -0.15"], "nearest_slab_atoms_ang": ["S 2.06 -2.36 -1.63", "S 0.26 0.30 -1.70", "S 1.97 3.17 -1.78", "S 3.58 0.42 -1.80", "S -1.30 -2.30 -1.85", "S -1.21 3.18 -1.75", "S -2.83 0.35 -1.88", "S 0.35 -5.07 -1.77", "Mo 0.38 2.22 -3.38", "Mo 1.95 -0.48 -3.38", "S -4.38 3.13 -1.80", "Mo 0.34 -3.24 -3.37"]}, "heaped": {"shape": "three-dimensional", "raised_atoms": 1, "distances_between_neighbours_ang": [2.57, 2.57, 2.63, 2.63, 2.67, 2.69, 2.82, 2.82, 3.02], "each_atom's_nearest_in_the_slab_ang": ["S 3.78", "S 2.31, S 2.34, S 2.44", "S 2.31, S 2.34, S 2.44", "S 2.48", "S 2.38, S 2.38, S 2.67"], "heights_over_the_clean_slab's_highest_atom_but_H_ang": [3.54, 1.51, 1.51, 2.4, 1.65], "largest_move_of_a_slab_atom_but_H_ang": 0.14, "bader_charge_e": 2.13, "atoms'_Hirshfeld_moments_muB": [4.2, -3.8, -3.8, 4.3, -4.2], "moment_of_the_cell_muB": -3.0, "highest_filled_and_lowest_empty_level_on_the_mesh_from_the_vacuum_eV": [-3.91, -3.67], "binding_within_the_cluster_lifted_off_and_frozen_eV": 5.66, "binding_of_that_frozen_cluster_to_the_slab_eV": 3.65, "distance_to_its_periodic_image_ang": 9.2, "atoms_from_its_middle_ang": ["Mn 0.00 -0.28 1.41", "Mn 1.51 0.18 -0.61", "Mn -1.51 0.17 -0.61", "Mn 0.00 2.14 0.28", "Mn 0.00 -2.20 -0.47"], "nearest_slab_atoms_ang": ["S -1.70 -1.64 -2.03", "S 1.70 -1.64 -2.03", "S 0.00 1.25 -2.04", "S 3.20 1.14 -2.08", "S -3.20 1.14 -2.08", "S 0.00 -4.34 -2.06", "Mo 1.61 0.22 -3.67", "Mo -1.60 0.22 -3.67", "Mo 0.00 -2.49 -3.65", "S -1.56 3.89 -2.13", "S 1.56 3.89 -2.12"]}}, "lone_adatom": {"binding_against_the_free_atom_eV": {"r²SCAN+rVV10": 1.05, "PBEsol": 1.66, "rev-vdW-DF2": 1.15}, "in_r²SCAN+rVV10": {"each_atom's_nearest_in_the_slab_ang": ["S 2.50, S 2.50, S 2.50"], "heights_over_the_clean_slab's_highest_atom_but_H_ang": [1.68], "largest_move_of_a_slab_atom_but_H_ang": 0.07, "bader_charge_e": 0.77, "atoms'_Hirshfeld_moments_muB": [5.2], "moment_of_the_cell_muB": 5.0, "highest_filled_and_lowest_empty_level_on_the_mesh_from_the_vacuum_eV": [-4.05, -3.93]}}, "free_atom's_unpaired_electrons": {"r²SCAN+rVV10": 5.0, "PBEsol": 5.0, "rev-vdW-DF2": 5.0, "HSE06+D3(BJ)": 5.0, "r²SCAN+rVV10 in VASP": 5.0}, "clean_slab_in_r²SCAN+rVV10": {"band_edges_from_the_vacuum_on_a_3x3_mesh_through_Gamma_eV": [-6.16, -4.39]}, "other_runs": "Those of the lone adatom, the clean slab and the other references are in this pair's record of two atoms, and each smaller cluster's in its own.", "notes_on_the_results": {"doubts": ["With 2, 3 and 4 Mn a reacted structure lies lower in r²SCAN+rVV10, so the intact ones that the energies use are only metastable."]}, "run_times": ["relaxations with a learned potential, and not DFT, 5 runs (53 atoms): 1 to 17 s each on one shared H100.", "search for a cluster's structures on the learned potential PET-MAD-S v1.6.0 (53 atoms): 316 s on 8 vCPUs (AMD EPYC).", "search for a cluster's structures on the learned potential PET-OMat-S v1.0.0 (53 atoms): 238 s on 8 vCPUs (Intel Xeon).", "r²SCAN+rVV10 points of a first look at a cluster, in our DFT code, 11 runs (53 atoms): 98 to 356 s each on 8 vCPUs (AMD EPYC, Intel Xeon).", "r²SCAN+rVV10 points of a first look at a cluster (first steps chosen on PET-MAD-S v1.6.0, corrected to them), in our DFT code, 7 runs (53 atoms): 118 to 370 s each on 8 vCPUs (AMD EPYC, AMD EPYC 9755, Intel Xeon).", "r²SCAN+rVV10 points of a first look at a cluster (first steps chosen on PET-OMat-S v1.0.0, corrected to them), in our DFT code, 3 runs (53 atoms): 127 to 370 s each on 8 vCPUs (AMD EPYC, Intel Xeon).", "r²SCAN+rVV10 points that relax a cluster, in our DFT code, 4 runs (53 atoms): 151 to 742 s each on 8 vCPUs (AMD EPYC, AMD EPYC 9755, Intel Xeon).", "r²SCAN+rVV10 points that relax a cluster (first steps chosen on PET-OMat-S v1.0.0, corrected to them), in our DFT code (53 atoms): 219 s on 8 vCPUs (Intel Xeon).", "r²SCAN+rVV10 points that relax a cluster (first steps chosen on PET-MAD-S v1.6.0, corrected to them), in our DFT code, 3 runs (53 atoms): 565 to 799 s each on 8 vCPUs (AMD EPYC 9755).", "r²SCAN+rVV10 points that relax a cluster, with the search for lower states, in our DFT code (53 atoms): 1,235 s on 16 vCPUs (Intel Xeon).", "r²SCAN+rVV10 points that relax a cluster, with the search for lower states (first steps chosen on PET-MAD-S v1.6.0, corrected to them), in our DFT code (53 atoms): 613 s on 16 vCPUs (AMD EPYC).", "PBEsol points that relax a cluster, with the search for lower states, in our DFT code (53 atoms): 760 s on 16 vCPUs (AMD EPYC 9755).", "rev-vdW-DF2 points that relax a cluster, with the search for lower states, in our DFT code (53 atoms): 570 s on 16 vCPUs (AMD EPYC).", "r²SCAN+rVV10 single points of a cluster lifted off its slab, with the search for lower states, in our DFT code, 2 runs (5 atoms): 1,046 to 2,223 s each on 8 vCPUs (AMD EPYC 9755, Intel Xeon).", "PBEsol points that relax a cluster, with the search for lower states (first steps chosen on PET-MAD-S v1.6.0, corrected to them), in our DFT code (53 atoms): 321 s on 16 vCPUs (AMD EPYC).", "rev-vdW-DF2 points that relax a cluster, with the search for lower states (first steps chosen on PET-MAD-S v1.6.0, corrected to them), in our DFT code (53 atoms): 549 s on 16 vCPUs (AMD EPYC)."]}